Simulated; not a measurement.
{"formula": "AlSbSeCl4", "space_group": "I-4", "property": "orbital make-up of the electronic states", "method": {"name": "r²SCAN+rVV10, with Löwdin's projections of the states", "program": "our DFT code", "known_error": "In our tests on 61 crystals, our DFT code and VASP agreed within 0.05 eV on a centre and 1 point on a share nine times in ten, but another choice of orbitals often changes a share by 10 to 60% of itself, and typically moves a centre by 0.1 eV, or by 0.3 for an early metal's d and 0.7 for a metal's p."}, "notes": ["Our DFT code projects the states on free atoms' orbitals, made orthogonal by Löwdin's method, and our own script averages over energy, so counts and shares are approximate.", "A shell's centre is the mean energy of the middle 80% of its filled states, over all its element's atoms, and its marks are the means around their 10% and 90% points. Its count includes its share of the bonds, so a formally empty shell has one too.", "Energies are from the valence-band top, and states are counted down to −17 eV. A shell may have gaps between its marks, so its centre is a mean and needn't be a level. Weight in a distant band can pull a mark far out, and the centre too.", "The shares of the highest filled and the lowest empty state are means over any states that are degenerate with them. Those within 0.3 eV can differ, since a flatter band nearby can outweigh that state.", "The rest of the states lies in shells that aren't named, such as most elements' outer s, or in no orbital, as between the atoms.", "These states are calculated without spin–orbit coupling, which would split Sb 5p and Se 4p.", "The remaining notes are on the crystal's structure and ground state.", "The gap of a halide in r²SCAN+rVV10 is typically 25 to 35% too narrow, by our tests.", "With spin–orbit coupling a gap in r²SCAN+rVV10 is usually too narrow, so it needn't be nearer the real one than the gap without."], "structure": {"cell": {"a": 11.881, "c": 10.945}, "sites": [["Al", "8g", 0.073, 0.196, 0.2143], ["Sb", "8g", 0.0582, 0.3462, 0.8716], ["Se", "8g", 0.0546, 0.355, 0.6184], ["Cl", "8g", 0.0516, 0.3641, 0.1367], ["Cl", "8g", 0.0845, 0.8667, 0.2739], ["Cl", "8g", 0.1061, 0.846, 0.932], ["Cl", "8g", 0.185, 0.1994, 0.3688]], "relaxed_in": "r²SCAN+rVV10", "starting_structure": "a guess, made by putting other elements into another crystal's structure, and relaxing or resizing it with learned potentials"}, "values": {"filled_shells": {"Al 3p": {"electrons_per_atom": 1.5, "centre_eV": null, "lower_mark_eV": null, "upper_mark_eV": -2.2}, "Sb 5s": {"electrons_per_atom": 1.9, "centre_eV": -7.37, "lower_mark_eV": -11.1, "upper_mark_eV": -0.7}, "Sb 5p": {"electrons_per_atom": 2.3, "centre_eV": null, "lower_mark_eV": null, "upper_mark_eV": -0.6}, "Se 4p": {"electrons_per_atom": 4.3, "centre_eV": -1.82, "lower_mark_eV": -5.6, "upper_mark_eV": -0.1}, "Cl 3p": {"electrons_per_atom": 5.5, "centre_eV": -2.12, "lower_mark_eV": -4.1, "upper_mark_eV": -0.8}}, "shares_within_0.3_eV_of_the_valence_band_top_percent": {"Se 4p": 49, "Cl 3p": 24, "Sb 5p": 13, "Sb 5s": 12, "the rest": 1}, "shares_within_0.3_eV_of_the_conduction_band_bottom_percent": {"Sb 5p": 66, "Se 4p": 12, "Cl 3p": 10, "Al 3p": 1, "Sb 5s": 1, "the rest": 10}, "shares_of_the_highest_filled_state_percent": {"Se 4p": 49, "Cl 3p": 23, "Sb 5p": 14, "Sb 5s": 13, "the rest": 1}, "shares_of_the_lowest_empty_state_percent": {"Sb 5p": 68, "Se 4p": 11, "Cl 3p": 7, "Al 3p": 1, "Sb 5s": 1, "the rest": 11}}, "ground_state": {"method": "r²SCAN+rVV10", "program": "our DFT code", "energy_above_hull_meV_per_atom": 7, "magnetic_order": "none"}, "notes_on_the_results": {"notes": ["Part of Al 3p lies far down, among the s bands, which pull its lower mark down to −14.6 eV, and can pull its centre too, which comes out at −7.97 eV, so neither is given as a value.", "Part of Sb 5p lies far down, among the s bands, which pull its lower mark down to −10.4 eV, and can pull its centre too, which comes out at −3.29 eV, so neither is given as a value."]}, "run_times": {"this_property": ["Our DFT code, r²SCAN+rVV10 single point with density of states (28 atoms, 3×3×3 k-mesh, 7×7×7 k-mesh for the density of states): 4.8 min on 16 vCPUs (Intel Xeon)."]}}